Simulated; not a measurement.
{"material": "amorphous Si₇₂Mg₂₈ oxynitride with 34% N", "family": "silicate, aluminate and oxynitride glasses", "design": {"Al": 0, "Mg": 28, "Sr": 0, "La": 0, "Y": 0, "Sc": 0, "Ta": 0, "Ti": 0, "nitrogen": 34}, "nominal_atomic_percent": {"Si": 29.15, "Mg": 11.34, "O": 39.28, "N": 20.23}, "method": "One small cell of this glass, which a learned potential quenched from the melt. r²SCAN in the DFT code relaxed the atoms without spin, in a cell whose volume the potential had set, and HSE06 was run on the result. A gap lies between a cell's highest filled and lowest empty levels at Γ, so tail and defect states count. The formation energy is from the elements' crystals and O₂ and N₂ molecules, with no correction. The quench is many orders of magnitude faster than any real melt's, and the glass has no hydrogen or pores, so a deposited film may be denser or lighter. This composition may crystallise, unmix or lose nitrogen when it is really melted.", "check_against_measurements": "None of these values has been checked against measurements.", "atoms_in_the_cell": {"Mg": 9, "N": 16, "O": 31, "Si": 23}, "shows_crystalline_order": false, "formation_energy_ev_per_atom": -2.219, "r2scan_gap_ev": 3.719, "hse06_gap_ev": 4.659, "relaxation": {"converged": true, "steps": 7, "energy_change_ev": -0.096, "largest_force_left_ev_per_angstrom": 0.024}, "structure_from_the_learned_potential": {"cubic_cell_side_angstrom": 9.907, "positions_angstrom": {"Mg": [[8.665, 0.594, 2.557], [2.457, 8.638, 1.844], [5.709, 3.364, 2.416], [7.403, 2.555, 4.848], [0.196, 5.086, 6.3], [6.637, 2.82, 9.207], [3.162, 1.614, 3.488], [8.72, 5.4, 9.141], [1.496, 8.429, 8.89]], "N": [[8.509, 9.223, 0.817], [2.234, 7.792, 5.036], [4.723, 2.524, 0.594], [6.422, 1.065, 5.899], [1.664, 5.401, 4.419], [0.418, 4.306, 8.321], [8.117, 5.937, 7.202], [6.722, 7.019, 4.962], [0.822, 7.409, 2.523], [1.516, 2.623, 3.859], [3.218, 4.552, 9.221], [1.197, 6.517, 9.715], [7.903, 3.175, 7.62], [0.289, 4.583, 2.06], [6.543, 4.316, 5.479], [6.554, 7.404, 2.189]], "O": [[9.598, 1.94, 1.36], [5.804, 4.649, 8.191], [5.361, 5.447, 0.667], [0.266, 2.806, 6.228], [7.981, 8.706, 6.646], [9.517, 6.911, 5.205], [5.356, 5.3, 3.204], [6.351, 8.192, 9.427], [2.477, 9.064, 7.391], [6.194, 0.51, 1.027], [2.948, 3.998, 2.109], [4.254, 6.948, 8.611], [7.69, 3.108, 2.766], [5.388, 8.933, 7.21], [1.277, 9.735, 0.427], [0.036, 1.554, 8.656], [4.161, 9.617, 9.521], [1.176, 0.377, 5.355], [3.835, 7.271, 1.927], [5.69, 9.351, 3.867], [5.078, 2.044, 3.802], [8.021, 3.89, 0.373], [2.015, 2.346, 0.265], [8.27, 8.625, 3.319], [3.665, 0.35, 5.152], [2.052, 5.883, 7.065], [4.29, 5.861, 5.551], [7.146, 0.562, 8.504], [8.75, 6.511, 1.006], [8.97, 1.431, 4.306], [3.544, 0.423, 2.014]], "Si": [[7.14, 9.561, 9.887], [7.097, 4.531, 7.043], [5.259, 0.723, 4.776], [0.763, 1.333, 0.2], [6.786, 9.803, 6.999], [3.224, 3.361, 0.569], [0.504, 1.801, 4.914], [9.547, 2.899, 7.8], [2.74, 6.22, 5.58], [4.922, 8.431, 8.662], [2.418, 9.336, 5.83], [5.175, 6.452, 1.956], [4.672, 5.434, 9.092], [0.938, 7.025, 4.14], [4.579, 0.806, 0.83], [6.716, 8.144, 3.702], [8.143, 7.871, 1.72], [1.604, 4.13, 3.148], [0.476, 6.229, 1.351], [1.74, 5.274, 8.659], [8.057, 7.175, 6.054], [5.739, 5.589, 4.813], [8.87, 3.465, 1.683]]}}, "structure_relaxed_by_dft": {"cubic_cell_side_angstrom": 9.907, "positions_angstrom": {"Mg": [[8.717, 0.547, 2.556], [2.487, 8.601, 1.799], [5.734, 3.353, 2.442], [7.411, 2.539, 4.874], [0.21, 5.102, 6.289], [6.64, 2.819, 9.214], [3.177, 1.651, 3.456], [8.731, 5.396, 9.128], [1.387, 8.488, 8.88]], "N": [[8.507, 9.206, 0.814], [2.241, 7.798, 5.036], [4.73, 2.514, 0.599], [6.421, 1.061, 5.904], [1.659, 5.403, 4.428], [0.436, 4.306, 8.317], [8.133, 5.916, 7.172], [6.728, 7.001, 4.944], [0.841, 7.43, 2.521], [1.5, 2.611, 3.85], [3.222, 4.591, 9.254], [1.159, 6.547, 9.693], [7.908, 3.18, 7.635], [0.316, 4.6, 2.048], [6.532, 4.284, 5.469], [6.507, 7.417, 2.178]], "O": [[9.597, 1.944, 1.373], [5.812, 4.663, 8.181], [5.408, 5.44, 0.658], [0.221, 2.815, 6.203], [7.985, 8.703, 6.638], [9.525, 6.934, 5.194], [5.347, 5.288, 3.205], [6.361, 8.19, 9.433], [2.413, 9.076, 7.396], [6.195, 0.506, 1.041], [2.985, 3.952, 2.149], [4.278, 6.95, 8.61], [7.71, 3.152, 2.793], [5.391, 8.917, 7.199], [1.294, 9.777, 0.435], [0.05, 1.564, 8.655], [4.177, 9.602, 9.53], [1.149, 0.372, 5.363], [3.796, 7.193, 1.909], [5.676, 9.343, 3.89], [5.09, 2.022, 3.8], [8.047, 3.882, 0.37], [2.012, 2.387, 0.279], [8.254, 8.598, 3.298], [3.647, 0.369, 5.167], [2.064, 5.897, 7.068], [4.299, 5.876, 5.55], [7.125, 0.556, 8.513], [8.729, 6.499, 1.033], [8.963, 1.407, 4.299], [3.547, 0.398, 2.016]], "Si": [[7.137, 9.557, 9.898], [7.101, 4.52, 7.024], [5.245, 0.721, 4.798], [0.77, 1.371, 0.204], [6.785, 9.798, 7.0], [3.238, 3.378, 0.578], [0.49, 1.795, 4.911], [9.558, 2.906, 7.793], [2.746, 6.226, 5.58], [4.937, 8.431, 8.664], [2.4, 9.344, 5.835], [5.16, 6.427, 1.946], [4.695, 5.443, 9.091], [0.948, 7.037, 4.139], [4.579, 0.795, 0.835], [6.694, 8.142, 3.696], [8.102, 7.859, 1.716], [1.611, 4.126, 3.154], [0.465, 6.258, 1.353], [1.744, 5.293, 8.658], [8.058, 7.168, 6.039], [5.745, 5.573, 4.808], [8.876, 3.479, 1.694]]}}, "run_times": ["a learned potential's quench at 7 K/ps in LAMMPS, 4 melts to a run, 4 runs (398 to 403 atoms): 4,863 to 6,128 s each on 4 vCPUs (AMD EPYC).", "a learned potential's quench of 6 small cells in LAMMPS (79 atoms): 305 s on 4 vCPUs (AMD EPYC).", "r²SCAN relaxation, 6 runs (79 atoms): 28 to 68 s each on 16 vCPUs (AMD EPYC, Intel Xeon).", "r²SCAN single point, 6 runs (79 atoms): 6 to 17 s each on 16 vCPUs (AMD EPYC, Intel Xeon).", "HSE06 single point, 6 runs (79 atoms): 12 to 31 s each on 16 vCPUs (AMD EPYC, Intel Xeon)."]}